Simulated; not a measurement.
{"formula": "BaCuO2Cl", "space_group": "Cmcm", "property": "effective masses", "method": {"name": "r²SCAN without spin–orbit coupling or phonons, as the bare bands' conductivity masses, averaged over each edge's carriers at 300 K", "program": "The DFT code and BoltzTraP2 26.3.1"}, "notes": ["A carrier's mass is the harmonic mean over directions.", "The distance to the next band is the least at one k-point, among the states within 0.1 eV of the edge.", "Values are capped at 50 mₑ. A heavier mass is only rough, and the interpolation's noise can make it far too light.", "Coordinates of k are in the reciprocal axes of the conventional cell.", "The remaining notes are on the crystal's structure and ground state.", "In our tests on oxides and fluorides of Cu or Ag that is beyond divalent, the gap in r²SCAN was typically 45 to 65% narrower than HSE06's, which may itself be too wide."], "caution": "Some of these results are doubtful; see the notes after them.", "structure": {"cell": {"a": 5.696, "b": 13.512, "c": 5.343}, "sites": [["Ba", "4c", 0, 0.1297, 0.25], ["Cu", "4c", 0, 0.4949, 0.25], ["O", "8e", 0.2842, 0, 0], ["Cl", "4c", 0, 0.743, 0.25]], "relaxed_in": "r²SCAN", "starting_structure": "a guess, made by putting other elements into another crystal's structure, and relaxing or resizing it with learned potentials"}, "values": {"electron_mass_mₑ": 1.9, "electron_masses_by_direction_mₑ": {"along c": 0.91, "along a": 2.2, "along b": "over 50"}, "electron_density_of_states_mass_mₑ": 6.9, "effective_density_of_conduction_states_at_300_K_per_cm3": 4.6e+20, "conduction_bottom_at": "near k = (0.5, 0.27, 0.43)", "distance_to_the_next_conduction_band_eV": 0.0, "hole_mass_mₑ": 2.4, "hole_masses_by_direction_mₑ": {"along c": 1.2, "along a": 3.4, "along b": 14}, "hole_density_of_states_mass_mₑ": 3.2, "effective_density_of_valence_states_at_300_K_per_cm3": 1.4e+20, "valence_top_at": "Γ", "distance_to_the_next_valence_band_eV": 0.02}, "ground_state": {"method": "r²SCAN", "program": "dft", "energy_above_hull_meV_per_atom": 0, "magnetic_order": "none"}, "notes_on_the_results": {"notes": ["Electrons, whose edge lies at a point near k = (0.5, 0.27, 0.43): 0.91 mₑ along c, 2.16 along a and over 600 along b, with a harmonic mean of 1.91. Their density-of-states mass, with all bands and valleys, is 6.91 mₑ. At the edge's own wavevector, the next band lies 0.12 eV higher. Among the states within 0.1 eV of the edge, that vertical distance falls to zero.", "The gap of these bands, 1.23 eV, is well under HSE06's with spin–orbit coupling, 2.90, so their edges may be other states than the real ones, or have other shapes.", "A check of the slopes at some points suggests that the interpolation makes the electrons about 7% too light."], "on_the_method": {"known_error": "These bands' gap is far from HSE06's, which our tests don't cover, and a light band's mass can then be off by a factor of two or more."}}, "run_times": {"this_property": ["r²SCAN single point with band energies, 2 runs (10 atoms, 48 k-points): 11 s (bands at 1 k-point) and 32 s (bands at 58 k-points) on 4 vCPUs (Intel Xeon).", "r²SCAN single point with band energies, 5 runs (10 atoms, 48 k-points): from 11 s (bands at 276 k-points) to 18 s (bands at 320 k-points) on 16 vCPUs, summing to 77 s.", "BoltzTraP2, band interpolation and Boltzmann transport (10 atoms, 4 bands, 803 irreducible k-points): 27 s on 4 vCPUs (Intel Xeon).", "Together these used 25 vCPU-minutes."]}}